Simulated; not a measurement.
{"material": "P6/mmm YSi₂(11-20) on P-3m1 TiS₂(0001)", "family": "metals on semiconductors and insulators", "design": {"substrate": "TiS2", "film": "YSi2 P6/mmm", "fit": 1}, "method": "One abrupt interface between two stoichiometric slabs in vacuum, at 0 K, with the film strained to the substrate. Each crystal was relaxed beforehand in r²SCAN+rVV10 in VASP. The learned potential PET-MAD ranked its faces and endings, and with D3 chose the arrangement, and but for a ferromagnet set the film's thinning and inner displacements and each slab's far face, which DFT holds as they are. r²SCAN+rVV10 in our DFT code (PAW, 480 eV, dipole correction) relaxed up to 6 Å on each side of the interface, and the same atoms of each slab alone, for up to three pairs of endings. The values are those of the pair with the highest work of separation less what its two cuts cost in the potential. Band edges are those of the unstrained bulk crystals in HSE06, plus any spin–orbit shift from r²SCAN in VASP, lined up by the atoms' potentials in each slab's middle, and followed to the interface along any field there.", "check_against_measurements": {"summary": "The barriers were compared with published measurements on 249 pairs, whatever face was measured and with a pair's two barriers related by its measured gap, and were 0.45 eV off for electrons and 0.53 for holes (root mean square), with the largest misses on wide gaps. Their differences between two substrates under one metal beat predicting none, though for electrons only narrowly without the gaps of over 5 eV, but those between two metals on one substrate didn't: they were 0.44 eV off against 0.38, though 70% of those measured at 0.2 eV or more had the right sign. The works were compared with those of 62 pairs, mostly from liquid drops on ceramics or glass and then raised by 28% (the median by which the solid metals' calculated surface energies exceed their liquids' measured surface tensions), and were 0.76 J/m² too high on average, most of all on nitrides, SiC and diamond, and their differences were worse than predicting none (1.04 against 0.54 J/m²). The dipole is unchecked. Where two metals' barriers were calculated to differ by 0.65 eV or more, the measured difference was typically a third of that, so a ranking of metals is the calculation's, and may not hold in real contacts. The 25 electron barriers that were calculated at 0.6 eV or less, with 1.5 eV or more for holes, were 0.5 eV too low on average. About a fifth of the library was added after this comparison: most of its magnets, ordered alloys and semimetals, every crystal of over 24 atoms, and those with Pr, Nd or a noble gas. Eleven electron barriers with those metals, seven of them Cr's, were then 0.77 eV off, or 0.43 without Cr on BN, which was 2.2 eV too low. Three more were stopped unfinished.", "properties": {"electron barrier": {"bar": "missed, with an error in a change of substrate of 0.63 eV, against a bar of 0.40 and 1.31 for predicting no change", "least_change_taken_as_resolved": "0.65 eV"}, "hole barrier": {"bar": "missed, with an error in a change of substrate of 0.80 eV, against a bar of 0.40 and 1.71 for predicting no change", "least_change_taken_as_resolved": "0.8 eV"}}, "failed": {"a barrier's change between two metals on one substrate": "an error of 0.44 eV, against a bar of 0.40 and 0.38 for predicting no change", "work of separation": "an error in a change of 1.04 J/m², against a bar of 0.45 and 0.54 for predicting no change"}}, "known_limit": "Against measurements of liquid metals on crystals with a gap, this method's works of separation did worse than predicting no change. They are those of ideal, clean faces, and can be many times the measured ones, above all on diamond, SiC and nitrides.", "warnings": ["Nothing tests whether the two crystals would react, or whether this interface could be grown. Other faces, endings or oxygen contents can give very different values."], "caution": "Some of these results are doubtful; see the notes after them.", "substrate": {"formula": "TiS2", "space_group": "P-3m1", "lattice_lengths_A": [3.412, 3.412, 5.724], "face": "(0001)", "cells_in_the_ending": 1, "outer_planes_before_relaxing": "S, Ti at 1.4 Å, S at 2.8 Å", "hse06_gap_eV": 0.61, "spin_orbit_coupling_included": false, "bare_ionisation_energy_eV": 6.28, "bare_electron_affinity_eV": 5.67}, "film": {"formula": "YSi2", "space_group": "P6/mmm", "lattice_lengths_A": [4.067, 4.067, 3.975], "face": "(11-20)", "cells_in_the_ending": 1, "outer_planes_before_relaxing": "YSi₂, YSi₂ at 2.0 Å", "bare_work_function_eV": 3.76}, "fit": "3 cells of YSi₂(11-20) on 8 of TiS₂(0001), with [1-100] along [11-20], in 80.7 Å² and 150 atoms; the film is strained by −0.9% and −3.1% in the plane and +2.7% along its normal", "values": {"electron_barrier_eV": 0.24, "hole_barrier_eV": 0.37, "work_of_separation_J_per_m2": 0.96, "shortest_distance_across_A": 2.78, "interface_dipole_eV": -2.15}, "standard_errors": {"electron_barrier_eV": 0.2, "hole_barrier_eV": 0.2}, "definitions": {"electron_barrier_eV": "The substrate's conduction edge less the Fermi level.", "hole_barrier_eV": "The Fermi level less the substrate's valence edge.", "work_of_separation_J_per_m2": "The energy to part the interface into two relaxed slabs, with the film still strained.", "shortest_distance_across_A": "The shortest distance between an atom of the substrate and one of the film.", "interface_dipole_eV": "How far joining raises the film's levels against the substrate's, from where a common vacuum level puts them.", "standard_errors": "Rough allowances for tied endings, a field in a slab or charge in r²SCAN's bands. They aren't statistical, and leave out the method's own error."}, "search": ["the learned potential PET-MAD, with D3's dispersion, relaxed 32 placings, and has a work of separation of 1.17 J/m² for this one", "TiS₂ ends, before relaxing and in one cell of its face, in S, Ti at 1.4 Å, S at 2.8 Å", "YSi₂ ends, before relaxing and in one cell of its face, in YSi₂, YSi₂ at 2.0 Å"], "other_endings": [], "bonding": "shortest distance across 2.78 Å (Y–S, the film's atom first); contacts within 1.17 times their covalent radii and 0.7 Å of both atoms' shortest: Y–S 8.7 per nm² at 2.78–2.88 Å", "structure": {"cell_A": [[6.824, 0.0, 0.0], [0.0, 11.82, 0.0], [0.0, 0.0, 46.08]], "symbols": "S Ti S S Ti S S Ti S S Ti S S Ti S S Ti S S Ti S S Ti S S Ti S S Ti S S Ti S S Ti S S Ti S S Ti S S Ti S S Ti S S Ti S S Ti S S Ti S S Ti S S Ti S S Ti S S Ti S S Ti S S Ti S S Ti S S Ti S S Ti S S Ti S S Ti S S Ti S S Ti S Y Si Si Y Si Si Y Si Si Y Si Si Y Si Si Y Si Si Y Si Si Y Si Si Y Si Si Y Si Si Y Si Si Y Si Si Y Si Si Y Si Si Y Si Si Y Si Si Y Si Si Y Si Si", "substrate_atoms": 96, "positions_from_the_learned_potential_A": [[1.7, 0.98, 6.56], [6.82, 11.81, 7.97], [6.82, 1.97, 9.37], [1.71, 0.98, 12.28], [0.0, 0.0, 13.69], [-0.0, 1.97, 15.1], [1.71, 0.98, 18.01], [0.0, 0.0, 19.41], [-0.0, 1.97, 20.82], [1.71, 0.97, 23.74], [6.79, 11.81, 25.13], [0.0, 2.02, 26.57], [5.12, 0.98, 6.56], [3.41, 11.81, 7.97], [3.41, 1.97, 9.37], [5.12, 0.98, 12.28], [3.41, -0.0, 13.69], [3.41, 1.97, 15.1], [5.12, 0.98, 18.01], [3.41, -0.0, 19.41], [3.41, 1.97, 20.82], [5.12, 1.0, 23.75], [3.45, 11.82, 25.13], [3.41, 2.02, 26.57], [3.41, 3.93, 6.56], [1.7, 2.94, 7.97], [1.7, 4.92, 9.37], [3.41, 3.94, 12.28], [1.71, 2.96, 13.69], [1.71, 4.93, 15.1], [3.41, 3.94, 18.01], [1.71, 2.96, 19.41], [1.71, 4.93, 20.82], [3.41, 3.94, 23.69], [1.71, 2.92, 25.06], [1.71, 4.94, 26.57], [1.7, 6.89, 6.56], [6.82, 5.9, 7.97], [6.82, 7.88, 9.37], [1.71, 6.9, 12.28], [-0.0, 5.91, 13.69], [-0.0, 7.88, 15.1], [1.71, 6.9, 18.01], [-0.0, 5.91, 19.41], [-0.0, 7.88, 20.82], [1.71, 6.9, 23.71], [6.79, 5.91, 25.04], [6.82, 7.86, 26.57], [6.82, 3.93, 6.56], [5.11, 2.94, 7.97], [5.12, 4.92, 9.37], [-0.0, 3.94, 12.28], [5.12, 2.96, 13.69], [5.12, 4.93, 15.1], [-0.0, 3.94, 18.01], [5.12, 2.96, 19.41], [5.12, 4.93, 20.82], [0.01, 3.94, 23.69], [5.12, 3.01, 25.09], [5.12, 4.94, 26.53], [5.12, 6.89, 6.56], [3.41, 5.9, 7.97], [3.41, 7.88, 9.37], [5.12, 6.9, 12.28], [3.41, 5.91, 13.69], [3.41, 7.88, 15.1], [5.12, 6.9, 18.01], [3.41, 5.91, 19.41], [3.41, 7.88, 20.82], [5.12, 6.93, 23.7], [3.45, 5.91, 25.04], [3.42, 7.86, 26.56], [3.41, 9.84, 6.56], [1.7, 8.85, 7.97], [1.7, 10.83, 9.37], [3.41, 9.85, 12.28], [1.71, 8.87, 13.69], [1.71, 10.84, 15.1], [3.41, 9.85, 18.01], [1.71, 8.87, 19.41], [1.71, 10.84, 20.82], [3.4, 9.86, 23.75], [1.71, 8.84, 25.12], [1.71, 10.84, 26.61], [6.82, 9.84, 6.56], [5.11, 8.85, 7.97], [5.12, 10.83, 9.37], [-0.0, 9.85, 12.28], [5.12, 8.87, 13.69], [5.12, 10.84, 15.1], [-0.0, 9.85, 18.01], [5.12, 8.87, 19.41], [5.12, 10.84, 20.82], [0.01, 9.86, 23.75], [5.11, 8.93, 25.13], [5.12, 10.86, 26.59], [5.11, 6.91, 39.25], [2.88, 8.88, 39.52], [0.51, 8.88, 39.52], [1.7, 6.91, 37.42], [6.29, 8.88, 37.41], [3.93, 8.89, 37.41], [5.11, 6.91, 35.33], [2.85, 8.88, 35.35], [0.55, 8.89, 35.35], [1.7, 6.9, 33.33], [6.27, 8.88, 33.3], [3.96, 8.88, 33.3], [5.11, 6.89, 31.19], [2.86, 8.8, 31.23], [0.53, 8.8, 31.22], [1.71, 6.92, 28.62], [6.29, 8.92, 29.15], [3.93, 8.93, 29.16], [5.11, 10.85, 39.25], [2.88, 1.0, 39.52], [0.51, 1.0, 39.52], [1.7, 10.85, 37.42], [6.29, 1.0, 37.41], [3.93, 1.01, 37.41], [5.11, 10.85, 35.33], [2.85, 1.0, 35.35], [0.55, 1.01, 35.35], [1.7, 10.85, 33.32], [6.27, 1.01, 33.3], [3.95, 1.01, 33.3], [5.11, 10.85, 31.31], [2.87, 1.09, 31.23], [0.53, 1.09, 31.22], [1.7, 10.86, 29.34], [6.29, 0.97, 29.15], [3.93, 0.97, 29.15], [5.11, 2.97, 39.25], [2.88, 4.94, 39.52], [0.51, 4.94, 39.52], [1.7, 2.97, 37.42], [6.29, 4.94, 37.41], [3.93, 4.95, 37.41], [5.11, 2.97, 35.33], [2.85, 4.94, 35.35], [0.55, 4.95, 35.35], [1.7, 2.99, 33.32], [6.28, 4.94, 33.27], [3.95, 4.95, 33.28], [5.11, 2.99, 31.2], [2.85, 4.95, 31.18], [0.55, 4.95, 31.18], [1.7, 2.97, 28.65], [6.28, 4.94, 29.11], [3.95, 4.94, 29.11]], "relaxed_positions_A": [[1.7, 0.98, 6.56], [6.82, 11.81, 7.97], [6.82, 1.97, 9.37], [1.71, 0.98, 12.28], [0.0, 0.0, 13.69], [0.0, 1.97, 15.1], [1.71, 0.98, 18.01], [0.0, 0.0, 19.41], [0.0, 1.97, 20.82], [1.71, 0.97, 23.7], [6.8, 11.83, 25.1], [0.01, 2.04, 26.51], [5.12, 0.98, 6.56], [3.41, 11.81, 7.97], [3.41, 1.97, 9.37], [5.12, 0.98, 12.28], [3.41, 0.0, 13.69], [3.41, 1.97, 15.1], [5.12, 0.98, 18.01], [3.41, 0.0, 19.41], [3.41, 1.97, 20.82], [5.12, 1.0, 23.71], [3.44, 11.83, 25.1], [3.41, 2.04, 26.51], [3.41, 3.93, 6.56], [1.7, 2.94, 7.97], [1.7, 4.92, 9.37], [3.41, 3.94, 12.28], [1.71, 2.96, 13.69], [1.71, 4.93, 15.1], [3.41, 3.94, 18.01], [1.71, 2.96, 19.41], [1.71, 4.93, 20.82], [3.41, 3.96, 23.63], [1.71, 2.94, 25.0], [1.71, 4.95, 26.52], [1.7, 6.89, 6.56], [6.82, 5.9, 7.97], [6.82, 7.88, 9.37], [1.71, 6.9, 12.28], [0.0, 5.91, 13.69], [0.0, 7.88, 15.1], [1.71, 6.9, 18.01], [0.0, 5.91, 19.41], [0.0, 7.88, 20.82], [1.71, 6.93, 23.67], [6.79, 5.92, 25.01], [6.82, 7.85, 26.53], [6.82, 3.93, 6.56], [5.11, 2.94, 7.97], [5.12, 4.92, 9.37], [0.0, 3.94, 12.28], [5.12, 2.96, 13.69], [5.12, 4.93, 15.1], [0.0, 3.94, 18.01], [5.12, 2.96, 19.41], [5.12, 4.93, 20.82], [0.01, 3.96, 23.63], [5.12, 3.03, 25.04], [5.12, 4.95, 26.47], [5.12, 6.89, 6.56], [3.41, 5.9, 7.97], [3.41, 7.88, 9.37], [5.12, 6.9, 12.28], [3.41, 5.91, 13.69], [3.41, 7.88, 15.1], [5.12, 6.9, 18.01], [3.41, 5.91, 19.41], [3.41, 7.88, 20.82], [5.12, 6.95, 23.66], [3.45, 5.92, 25.01], [3.42, 7.85, 26.53], [3.41, 9.84, 6.56], [1.7, 8.85, 7.97], [1.7, 10.83, 9.37], [3.41, 9.85, 12.28], [1.71, 8.87, 13.69], [1.71, 10.84, 15.1], [3.41, 9.85, 18.01], [1.71, 8.87, 19.41], [1.71, 10.84, 20.82], [3.4, 9.87, 23.72], [1.71, 8.85, 25.11], [1.71, 10.86, 26.6], [6.82, 9.84, 6.56], [5.11, 8.85, 7.97], [5.12, 10.83, 9.37], [0.0, 9.85, 12.28], [5.12, 8.87, 13.69], [5.12, 10.84, 15.1], [0.0, 9.85, 18.01], [5.12, 8.87, 19.41], [5.12, 10.84, 20.82], [0.01, 9.87, 23.72], [5.12, 8.93, 25.09], [5.12, 10.86, 26.55], [5.11, 6.92, 39.35], [2.88, 8.89, 39.62], [0.51, 8.89, 39.62], [1.7, 6.92, 37.51], [6.29, 8.89, 37.51], [3.93, 8.9, 37.51], [5.11, 6.92, 35.43], [2.84, 8.89, 35.45], [0.55, 8.9, 35.45], [1.7, 6.92, 33.44], [6.26, 8.89, 33.4], [3.96, 8.89, 33.4], [5.12, 6.91, 31.32], [2.86, 8.82, 31.34], [0.55, 8.82, 31.34], [1.71, 6.95, 28.56], [6.3, 8.92, 29.3], [3.94, 8.92, 29.3], [5.11, 10.86, 39.35], [2.88, 1.01, 39.62], [0.51, 1.01, 39.62], [1.7, 10.86, 37.51], [6.29, 1.01, 37.51], [3.93, 1.01, 37.51], [5.11, 10.86, 35.43], [2.84, 1.01, 35.45], [0.55, 1.02, 35.45], [1.7, 10.86, 33.47], [6.26, 1.02, 33.4], [3.96, 1.02, 33.4], [5.12, 10.87, 31.42], [2.86, 1.09, 31.35], [0.55, 1.08, 31.35], [1.71, 10.86, 29.38], [6.3, 0.99, 29.3], [3.94, 0.99, 29.3], [5.11, 2.98, 39.35], [2.88, 4.95, 39.62], [0.51, 4.95, 39.62], [1.7, 2.98, 37.51], [6.29, 4.95, 37.51], [3.93, 4.96, 37.51], [5.11, 2.98, 35.43], [2.84, 4.95, 35.45], [0.55, 4.96, 35.45], [1.7, 2.98, 33.44], [6.26, 4.95, 33.37], [3.96, 4.95, 33.38], [5.12, 3.0, 31.33], [2.85, 4.95, 31.31], [0.56, 4.95, 31.31], [1.71, 2.97, 28.62], [6.3, 4.95, 29.25], [3.93, 4.95, 29.25]], "largest_force_eV_per_A": 0.042}, "notes_on_the_results": {"warnings": ["The Fermi level has reached r²SCAN's own conduction band, whose carriers hold it back, so the barriers are less sure. The edges are read just behind the relaxed atoms."]}, "run_times": ["structure search with the learned potential PET-MAD and D3 (150 atoms): 155 s on 16 vCPUs (AMD EPYC).", "r²SCAN+rVV10 potentials and edges of a bulk crystal in our DFT code (3 atoms): 9 s on 16 vCPUs (Intel Xeon).", "HSE06 band edges of a bulk crystal in our DFT code (3 atoms): 12 s on 16 vCPUs (Intel Xeon).", "r²SCAN+rVV10 relaxation of a slab in our DFT code, 3 runs (54 to 150 atoms): 20 to 299 s each on 16 vCPUs (AMD EPYC).", "r²SCAN+rVV10 single point of a slab in our DFT code (150 atoms): 149 s on 60 vCPUs (AMD EPYC).", "r²SCAN+rVV10 single point of a slab in our DFT code, 2 runs (54 to 96 atoms): 34 to 41 s each on 16 vCPUs (AMD EPYC)."]}